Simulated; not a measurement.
{"property": "how strain changes a point defect's energies", "host": "SiGe ordered as zinc blende", "formula": "SiGe", "defect": "Ga on a site of Si", "symbol": "Ga_Si", "method": "Plane-wave PAW DFT, in a supercell of 256 sites with one k-point away from Γ, Gaussian smearing of 0.01 eV and no symmetry, at 0 K and without vibrations, dispersion or spin–orbit coupling. Each charge starts from its own lowest site, structure and spin, which a search of many sites, rebonded shapes and random moves had found in r²SCAN and HSE06, without strain and with an older build. HSE06 relaxed the atoms to 0.005 eV/Å without strain, and to 0.01 at each strain of the series. DD-r²SCAN and r²SCAN each moved the atoms again, without strain. Each method has its own lattice and elastic constants, and its cutoff's middle is 390 eV in HSE06, 450 eV in DD-r²SCAN and 450 eV in r²SCAN. DD-r²SCAN is a dielectric-dependent global hybrid on r²SCAN, whose 7.7% of exact exchange is the inverse of r²SCAN's optical permittivity. G₀W₀ gives only the slope of the host's gap, on r²SCAN's orbitals and lattice and among 6×6×6 k-points. Each relaxed cell was searched for lower electronic states. A strained one starts from the unstrained structure and magnetic order, so another form may come lower under strain. Dipoles come from the stress less the perfect supercell's, averaged over the defect's own symmetry. Charged formation energies have Kumagai and Oba's correction, with r²SCAN's static permittivity and its slope in the strain. Their dipoles take the band edge's own slope, in place of the program's estimated offset.", "known_error": "Against measurements, and as a share of their mean size, HSE06 missed the volumes of 12 dopants in Si, Ge, GaAs and diamond by 20% on average, the pressure shifts of 16 levels in Si, Ge, GaAs and InP by 19%, and the traceless dipoles of 6 defects in Si and diamond by 26%, with every clear sign right. Most of those levels' shifts are largely the band's own. No other host was checked, and so no oxide or nitride.", "definitions": "Strain and stress are positive in tension. The conventional cell's a lies along x and its b in the plane of x and y, and tensors are listed as xx, yy, zz, yz, xz and xy. The elastic dipole is minus the formation energy's slope in the strain, with the atoms' chemical potentials fixed. The relaxation volume is that energy's slope in the pressure, where 1 Å³ is 6.24 meV/GPa. It's the crystal's change of volume at a fixed number of sites. An atom's listed neighbours are only its nearest, and may leave out bonds that are over about a tenth longer. A charged defect's values depend on where its electrons go, and have the Fermi level tied to the valence band's top unless they name the conduction band. Where a strain splits either edge, dipoles and slopes take its mean, while the series takes the highest valence state and the lowest conduction one. Under biaxial strain the crystal is a film on the named plane with a free face, and under uniaxial stress a bar along the named direction with free sides, both by linear elasticity.", "notes": [], "host_crystal": {"space_group": "F-43m", "a_b_c_Å": {"HSE06": [5.551, 5.551, 5.551], "DD-r²SCAN": [5.539, 5.539, 5.539], "r²SCAN": [5.547, 5.547, 5.547]}, "volume_per_atom_Å3": {"HSE06": 21.38, "DD-r²SCAN": 21.24, "r²SCAN": 21.33}, "bulk_modulus_GPa": {"HSE06": 85, "DD-r²SCAN": 87, "r²SCAN": 84}, "elastic_constants_in_HSE06_GPa": {"C11": 150, "C12": 53, "C44": 76}, "band_gap_eV": {"HSE06": 1.1, "DD-r²SCAN": 1.08, "r²SCAN": 0.77}, "gap_under_pressure_meV_per_GPa": {"HSE06": -17.6, "DD-r²SCAN": -16.5, "r²SCAN": -17.5, "G₀W₀": -11.4}, "dipole_to_add_per_unit_charge_for_the_conduction_band_in_HSE06_eV": [-1.5, -1.5, -1.5, 0.0, 0.0, 0.0]}, "states": [{"charge": -1, "net_spin_μB": 0, "structure_in_HSE06": {"point_group_within_0.04_Å": "-43m", "in_words": "One Ga has 4 Ge at 2.43 Å, and lies on a site of Si, which in the perfect crystal has 4 neighbours at a mean 2.40 Å.", "nearest_atoms_Å": ["Ga 0.00 0.00 0.00", "Ge 1.40 -1.40 -1.40", "Ge -1.40 1.40 -1.40", "Ge -1.40 -1.40 1.40", "Ge 1.40 1.40 1.40"]}, "Bader_charges_and_volumes_in_HSE06": "Ga +0.41 e and 18.2 Å³; the perfect host's Ge -0.29 e and 23.2 Å³; the perfect host's Si +0.29 e and 19.6 Å³", "elastic_dipole_eV": {"HSE06": [1.9, 1.9, 1.9, 0.0, 0.0, 0.0], "DD-r²SCAN": [1.7, 1.7, 1.7, 0.0, 0.0, 0.0], "r²SCAN": [1.6, 1.6, 1.6, 0.0, 0.0, 0.0]}, "relaxation_volume_Å3": {"HSE06": 3.6, "DD-r²SCAN": 3.1, "r²SCAN": 3.0}, "relaxation_volume_with_the_Fermi_level_at_the_conduction_band_Å3": {"HSE06": 6.4, "DD-r²SCAN": 5.7, "r²SCAN": 5.8}, "slopes_of_the_formation_energy": {"meV_per_%_of_biaxial_strain": {"(0 0 1)": {"HSE06": -25, "DD-r²SCAN": -22, "r²SCAN": -20}}, "meV_per_%_of_strain_under_uniaxial_stress": {"[1 1 0]": {"HSE06": -12, "DD-r²SCAN": -10, "r²SCAN": -10}}}}], "agreement_of_the_methods": "Each of the defect's volumes and slopes has 3 methods. Of the 4 that aren't close to zero, they agree on every sign, and their range is a median 17% of the largest size.", "series_in_HSE06": {"hydrostatic_pressure": {"volume_change_%": [-1.5, 0.0, 1.5], "pressure_GPa": [1.32, 0.0, -1.23], "band_gap_eV": [1.074, 1.096, 1.118], "charge_-1": {"change_in_formation_energy_meV": [29, 0, -29], "mean_distance_from_Ga_to_its_4_nearest_Ge_Å": [2.415, 2.427, 2.439]}}, "biaxial_strain_on_(0 0 1)": {"strain_%": [-2.0, -1.0, 0.0, 1.0, 2.0], "stress_GPa": [-3.53, -1.71, 0.0, 1.6, 3.09], "volume_change_per_unit_strain": 1.29, "band_gap_eV": [0.855, 0.977, 1.096, 0.923, 0.755], "rise_of_the_valence_top_beyond_its_mean_slope_meV": [99, 47, 0, 88, 174], "what_spin–orbit_coupling_would_add_to_that_rise_meV": [1, 0, 0, -29, -40], "charge_-1": {"change_in_formation_energy_meV": [-52, -23, 0, -114, -226], "mean_distance_from_Ga_to_its_4_nearest_Ge_Å": [2.406, 2.416, 2.427, 2.437, 2.448]}}, "uniaxial_stress_along_[1 1 0]": {"strain_%": [-1.0, 0.0, 1.0], "stress_GPa": [-1.62, 0.0, 1.55], "volume_change_per_unit_strain": 0.62, "band_gap_eV": [0.991, 1.096, 1.006], "rise_of_the_valence_top_beyond_its_mean_slope_meV": [71, 0, 42], "what_spin–orbit_coupling_would_add_to_that_rise_meV": [-24, 0, -8], "charge_-1": {"change_in_formation_energy_meV": [-60, 0, -54], "mean_distance_from_Ga_to_its_4_nearest_Ge_Å": [2.422, 2.427, 2.432]}}}, "run_times": ["HSE06 relaxation and search for lower states of the perfect supercell, in the DFT code (256 atoms): 55 s on one H200.", "HSE06 relaxation and search for lower states, in the DFT code (256 atoms): 54 s on one H200.", "HSE06 relaxations and searches for lower states under strain of the perfect supercell, in the DFT code, 3 runs (256 atoms): 92 to 180 s each on one H200.", "HSE06 relaxations and searches for lower states under strain, in the DFT code (256 atoms): 393 s on one H200.", "DD-r²SCAN relaxation and search for lower states of the perfect supercell, in the DFT code (256 atoms): 74 s on one H200.", "DD-r²SCAN relaxation and search for lower states, in the DFT code (256 atoms): 75 s on one H200.", "r²SCAN relaxation and search for lower states of the perfect supercell, in the DFT code (256 atoms): 131 s on 32 vCPUs (AMD EPYC).", "r²SCAN relaxation and search for lower states, in the DFT code (256 atoms): 154 s on 32 vCPUs (AMD EPYC)."]}